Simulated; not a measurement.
{"series": "Mg clusters on graphene", "what_changes": "the number of atoms", "about": "These values are gathered from the members' own records, and the series may have further members that aren't given here. A pair of members is compared in the methods that have both. The methods disagree on it if two put it in opposite orders, each by more than any stated margin, and it's otherwise too close to tell if one is within that margin. Signs are counted likewise. A percentage is null where the mean size is within the margin. Agreement between methods doesn't show that they're right.", "quantities": [{"quantity": "heaped less flat, for the whole cluster (positive if flat is lower), in eV", "methods_and_checks": ["Slab DFT in our DFT code, on the lowest flat and heaped clusters that a search with learned potentials and DFT found. Each semilocal method relaxed those, and any hybrid's or VASP's values are single points. A positive binding is a gain. One that breaks or much stretches a bond of the slab counts as reacted, and is used only where no other was found, or where most clusters react. A cluster is heaped if an atom sits on top of others, or stands over 1.2 Å above one and clearly further from the slab, so an upright one counts. Any other is called flat, and can be tilted, puckered or even three-dimensional. Either may be a saddle. This method missed our own marks against measurements. In r²SCAN+rVV10, dimers' binding on metals had a median error of 47% (0.09 eV; always guessing the measured median gives 34%), too strong in 6 of 14, with the right sign in 10 of 11 changes over 0.1 eV. Lone atoms' binding, nearly all on metals, had a median error of 26% (0.53 eV; always guessing the measured median gives 15%), too strong in 21 of 26, with the right sign in 48 of 62 changes over 0.1 eV. Whether the flat cluster of six is the lower gave the observed wetting in 50 of 59 pairs, and wrongly said 'wets' in 9 and 'does not wet' in 0, while guessing that metals alone are wetted gets 50. No nitride, silica or passivated face was among these. The search can miss a form's lowest cluster, and the slab, its mesh or a sheet's cell can be too small. A search of twice the effort from another seed, on 25 random pairs whose surface mostly stays intact, ended over 0.1 eV lower for 8 of 129 structures and as much higher for 1 (by at most 1.2 eV, or 11% of that one's binding against free atoms). It found 6 forms that the first hadn't, and missed 3. With a denser mesh (and a metal one layer thicker) or a wider sheet, the binding per atom of 12 clusters of four against free atoms moved by at most 0.09 eV (2%). Heaped less flat moved by at most 0.11 eV (10% of its mean size), but for one case whose new search missed the lowest heap, by 2.0 eV."], "members": [{"member": "2 atoms", "r²SCAN+rVV10": 0.04}, {"member": "3 atoms", "r²SCAN+rVV10": 0.12, "PBEsol": 0.03, "rev-vdW-DF2": 0.04}, {"member": "4 atoms", "note": "Its own record lists doubts.", "r²SCAN+rVV10": -0.34, "PBEsol": -0.36, "rev-vdW-DF2": -0.26}, {"member": "5 atoms", "note": "Its own record lists doubts.", "r²SCAN+rVV10": -0.64, "PBEsol": -0.56}, {"member": "6 atoms", "note": "Its own record lists doubts.", "r²SCAN+rVV10": -0.51, "PBEsol": -0.51, "rev-vdW-DF2": -0.18}], "agreement": {"margin": 0.05, "all methods": {"on_each_member's_sign": {"agree": 3, "disagree": 0, "too_close_to_tell": 1}, "on_each_pair's_order": {"agree": 4, "disagree": 1, "too_close_to_tell": 1}}, "PBEsol against r²SCAN+rVV10": {"on_each_member's_sign": {"agree": 3, "disagree": 0, "too_close_to_tell": 1}, "on_each_pair's_order": {"agree": 5, "disagree": 0, "too_close_to_tell": 1}, "mean_difference": -0.0075, "mean_absolute_difference_as_percent_of_the_mean_size": 11.8, "mean_absolute_difference_in_changes_between_members_as_percent_of_their_mean_size": 21.6}, "rev-vdW-DF2 against r²SCAN+rVV10": {"on_each_member's_sign": {"agree": 2, "disagree": 0, "too_close_to_tell": 1}, "on_each_pair's_order": {"agree": 2, "disagree": 1}, "mean_difference": 0.11, "mean_absolute_difference_as_percent_of_the_mean_size": 50.5, "mean_absolute_difference_in_changes_between_members_as_percent_of_their_mean_size": 65.1}}}, {"quantity": "binding of the last atom, against a lone adatom, in eV", "methods_and_checks": ["Slab DFT in our DFT code, on the lowest flat and heaped clusters that a search with learned potentials and DFT found. Each semilocal method relaxed those, and any hybrid's or VASP's values are single points. A positive binding is a gain. One that breaks or much stretches a bond of the slab counts as reacted, and is used only where no other was found, or where most clusters react. A cluster is heaped if an atom sits on top of others, or stands over 1.2 Å above one and clearly further from the slab, so an upright one counts. Any other is called flat, and can be tilted, puckered or even three-dimensional. Either may be a saddle. This method missed our own marks against measurements. In r²SCAN+rVV10, dimers' binding on metals had a median error of 47% (0.09 eV; always guessing the measured median gives 34%), too strong in 6 of 14, with the right sign in 10 of 11 changes over 0.1 eV. Lone atoms' binding, nearly all on metals, had a median error of 26% (0.53 eV; always guessing the measured median gives 15%), too strong in 21 of 26, with the right sign in 48 of 62 changes over 0.1 eV. Whether the flat cluster of six is the lower gave the observed wetting in 50 of 59 pairs, and wrongly said 'wets' in 9 and 'does not wet' in 0, while guessing that metals alone are wetted gets 50. No nitride, silica or passivated face was among these. The search can miss a form's lowest cluster, and the slab, its mesh or a sheet's cell can be too small. A search of twice the effort from another seed, on 25 random pairs whose surface mostly stays intact, ended over 0.1 eV lower for 8 of 129 structures and as much higher for 1 (by at most 1.2 eV, or 11% of that one's binding against free atoms). It found 6 forms that the first hadn't, and missed 3. With a denser mesh (and a metal one layer thicker) or a wider sheet, the binding per atom of 12 clusters of four against free atoms moved by at most 0.09 eV (2%). Heaped less flat moved by at most 0.11 eV (10% of its mean size), but for one case whose new search missed the lowest heap, by 2.0 eV."], "members": [{"member": "2 atoms", "r²SCAN+rVV10": 0.09, "PBEsol": 0.17, "rev-vdW-DF2": 0.06}, {"member": "3 atoms", "r²SCAN+rVV10": 0.5, "PBEsol": 0.49, "rev-vdW-DF2": 0.15}, {"member": "4 atoms", "note": "Its own record lists doubts.", "r²SCAN+rVV10": 1.0, "PBEsol": 1.07, "rev-vdW-DF2": 0.65}, {"member": "5 atoms", "note": "Its own record lists doubts.", "r²SCAN+rVV10": 0.78, "PBEsol": 0.75, "rev-vdW-DF2": 0.26}, {"member": "6 atoms", "note": "Its own record lists doubts.", "r²SCAN+rVV10": 0.59, "PBEsol": 0.62, "rev-vdW-DF2": 0.45}], "agreement": {"margin": 0.05, "all methods": {"on_each_member's_sign": {"agree": 5, "disagree": 0}, "on_each_pair's_order": {"agree": 9, "disagree": 1}}, "PBEsol against r²SCAN+rVV10": {"on_each_member's_sign": {"agree": 5, "disagree": 0}, "on_each_pair's_order": {"agree": 10, "disagree": 0}, "mean_difference": 0.028, "mean_absolute_difference_as_percent_of_the_mean_size": 7.4, "mean_absolute_difference_in_changes_between_members_as_percent_of_their_mean_size": 14.3}, "rev-vdW-DF2 against r²SCAN+rVV10": {"on_each_member's_sign": {"agree": 5, "disagree": 0}, "on_each_pair's_order": {"agree": 9, "disagree": 1}, "mean_difference": -0.278, "mean_absolute_difference_as_percent_of_the_mean_size": 47.0, "mean_absolute_difference_in_changes_between_members_as_percent_of_their_mean_size": 56.7}}}, {"quantity": "energy per atom over the bulk metal, in eV", "methods_and_checks": ["Slab DFT in our DFT code, on the lowest flat and heaped clusters that a search with learned potentials and DFT found. Each semilocal method relaxed those, and any hybrid's or VASP's values are single points. A positive binding is a gain. One that breaks or much stretches a bond of the slab counts as reacted, and is used only where no other was found, or where most clusters react. A cluster is heaped if an atom sits on top of others, or stands over 1.2 Å above one and clearly further from the slab, so an upright one counts. Any other is called flat, and can be tilted, puckered or even three-dimensional. Either may be a saddle. This method missed our own marks against measurements. In r²SCAN+rVV10, dimers' binding on metals had a median error of 47% (0.09 eV; always guessing the measured median gives 34%), too strong in 6 of 14, with the right sign in 10 of 11 changes over 0.1 eV. Lone atoms' binding, nearly all on metals, had a median error of 26% (0.53 eV; always guessing the measured median gives 15%), too strong in 21 of 26, with the right sign in 48 of 62 changes over 0.1 eV. Whether the flat cluster of six is the lower gave the observed wetting in 50 of 59 pairs, and wrongly said 'wets' in 9 and 'does not wet' in 0, while guessing that metals alone are wetted gets 50. No nitride, silica or passivated face was among these. The search can miss a form's lowest cluster, and the slab, its mesh or a sheet's cell can be too small. A search of twice the effort from another seed, on 25 random pairs whose surface mostly stays intact, ended over 0.1 eV lower for 8 of 129 structures and as much higher for 1 (by at most 1.2 eV, or 11% of that one's binding against free atoms). It found 6 forms that the first hadn't, and missed 3. With a denser mesh (and a metal one layer thicker) or a wider sheet, the binding per atom of 12 clusters of four against free atoms moved by at most 0.09 eV (2%). Heaped less flat moved by at most 0.11 eV (10% of its mean size), but for one case whose new search missed the lowest heap, by 2.0 eV."], "members": [{"member": "2 atoms", "r²SCAN+rVV10": 1.63, "PBEsol": 1.57, "rev-vdW-DF2": 1.19}, {"member": "3 atoms", "r²SCAN+rVV10": 1.48, "PBEsol": 1.44, "rev-vdW-DF2": 1.15}, {"member": "4 atoms", "note": "Its own record lists doubts.", "r²SCAN+rVV10": 1.28, "PBEsol": 1.22, "rev-vdW-DF2": 1.0}, {"member": "5 atoms", "note": "Its own record lists doubts.", "r²SCAN+rVV10": 1.2, "PBEsol": 1.16, "rev-vdW-DF2": 0.99}, {"member": "6 atoms", "note": "Its own record lists doubts.", "r²SCAN+rVV10": 1.18, "PBEsol": 1.14, "rev-vdW-DF2": 0.96}], "agreement": {"margin": 0.04, "all methods": {"on_each_member's_sign": {"agree": 5, "disagree": 0}, "on_each_pair's_order": {"agree": 6, "disagree": 0, "too_close_to_tell": 4}}, "PBEsol against r²SCAN+rVV10": {"on_each_member's_sign": {"agree": 5, "disagree": 0}, "on_each_pair's_order": {"agree": 9, "disagree": 0, "too_close_to_tell": 1}, "mean_difference": -0.048, "mean_absolute_difference_as_percent_of_the_mean_size": 3.5, "mean_absolute_difference_in_changes_between_members_as_percent_of_their_mean_size": 5.1}, "rev-vdW-DF2 against r²SCAN+rVV10": {"on_each_member's_sign": {"agree": 5, "disagree": 0}, "on_each_pair's_order": {"agree": 6, "disagree": 0, "too_close_to_tell": 4}, "mean_difference": -0.296, "mean_absolute_difference_as_percent_of_the_mean_size": 21.9, "mean_absolute_difference_in_changes_between_members_as_percent_of_their_mean_size": 48.3}}}]}